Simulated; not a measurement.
{"reaction": "GaF3 + GeH4 → GaHF2 + GeH3F", "what": "Exchange of ligands in the gas: F on Ga changes places with H on the Ge of GeH4.", "about": "One reaction of two uncharged molecules in the gas. The first is a precursor for atomic layer or chemical vapour deposition, a fragment of one or the product of its earlier exchanges, and the other a co-reactant, etchant, by-product or radical that it may meet. Such reactions run where doses overlap, and are only analogues of those on a surface. The reaction was listed by rule, so the same pair may react faster in another way, and its molecules may never have been made. Each is taken as a monomer, though some, such as BH3 and many of Al's, dimerise. Formulas show which atoms are joined, and no multiple bonds.", "method": {"program": "PySCF 2.15.1, in Gaussian basis sets with density fitting. Elements beyond Kr have scalar-relativistic core potentials, and lighter ones no relativity.", "search": "The learned potential OrbMol-v2 searched each molecule's shapes, conformers and spins. It sought the path from random guesses with the bonds half made, and by drawing the free molecules together, and followed each saddle down on both sides. Isomers of one complex are taken to interconvert freely.", "structures": "The lowest few forms of each molecule and the lowest path's saddles were relaxed in ωB97X-D3(BJ), in def2-TZVP with def2-SVP on C and H. So were that path's intermediates, and the reactants' complex and the deepest one where the potential binds them by over 34 kJ/mol, in one whole spin. That functional also gave the harmonic vibrations (by finite differences), the dipoles, the Mayer bond orders and the Hirshfeld charges, whose free atoms are spherical, spin-restricted Hartree–Fock ones.", "energies": "Single points on those structures in def2-TZVPD, with no counterpoise correction. ωB97M-V is the main method, and each molecule has the spin that is lowest in it. Open shells are unrestricted, and so is a singlet saddle, pair's complex or molecule with a partly filled d shell, where ωB97X-D3(BJ) finds that lower. Those states were tested for stability only in that functional, from which the others start. The d⁰ molecules of Cr, Ru and Os were tested too, unless a doubt says otherwise, but are taken as open shells only where all four functionals prefer that by 8 kJ/mol or more, since exact exchange favours it. Other singlet molecules are restricted and untested. r²SCAN has no exact exchange, and usually puts barriers too low. Spin–orbit coupling is left out, but for the levels of free O, OH and halogen atoms, which are from separate first-order PBE0 runs in our DFT code.", "CCSD(T)": "On restricted Hartree–Fock orbitals with a frozen core, in def2-TZVPP, plus MP2's change on going to def2-QZVPP. It isn't extrapolated to a complete basis. Transition metals' outer s and p shells, and the d shells of Ga to Br and In to I, are correlated in these valence bases with no counterpoise correction, which overbinds their saddles and complexes (by up to 26 kJ/mol, or 39%, in a few tests in MP2).", "thermal_terms": "Ideal gases at 1 bar, of rigid rotors with unscaled harmonic vibrations, each in one conformer. The entropy of modes under about 100 cm⁻¹ is damped by Grimme's formula. All the methods share these terms.", "rates": "Transition-state theory from the free reactants over each saddle, with Eckart's tunnelling. That is in series with their meeting, as hard spheres 5 Å across, and with the products' parting, by detailed balance with such a meeting (or for a single product, with its falling apart at kT/h). They're forward rates, in the limit of high pressure, with any complex in a steady state. An error of 10 kJ/mol changes one eightfold at 300 °C. The shared entropies' error can be tenfold too, and isn't in the spread."}, "known_errors": ["Against measurements on small molecules, ωB97M-V missed three of our five marks. Its reaction enthalpies are off by 7 kJ/mol on average (8%) in 27 cases with no transition metal, which passed, and by 20 (24%) in 14 with one, which missed. Its 16 rates of abstraction are off threefold on average, which passed. Its 12 other rates are off twentyfold, and their changes between like cases by 106%, which missed. The worst are its only two of transition metals: Ti(NMe2)4 with NH3 is ten million times too slow, for no known reason, and Fe(CO)4 with H2, which changes spin, 20,000 times too fast. Its 20 activation energies are off by 7 kJ/mol (42%), which missed. In that order CCSD(T), which lacks that Ti case, is off by 6%, 16%, elevenfold, eightfold and 21%. Four more cases have no calculated rate. Nearly all the rates are of silanes and germanes, and none is of Mo, W, Ru, Rh or Ir, nor of an exchange between centres, a silylation, an addition to an oxo or a transfer of O.", "In 47 random cases with a rate, most of them small, a separate search from other random starts gave one over ten times higher in 1 (2%), by 300,000 times, and over ten times lower in 2.", "DFT refines only the potential's lowest saddle for a stage, unless that fails. "], "molecules": {"GaF3": {"spin": "singlet", "reacting_bonds": ["Ga–F 1.73 Å, order 1.06"], "charges_e": ["Ga +0.83"], "dipole_D": 0.02, "symmetry_number": 6}, "GeH4": {"spin": "singlet", "reacting_bonds": ["Ge–H 1.53 Å, order 0.96"], "charges_e": ["Ge +0.24"], "dipole_D": 0.0, "symmetry_number": 12}, "GaHF2": {"spin": "singlet", "reacting_bonds": ["Ga–H 1.54 Å, order 0.97"], "charges_e": ["Ga +0.68"], "dipole_D": 2.55, "symmetry_number": 2}, "GeH3F": {"spin": "singlet", "reacting_bonds": ["Ge–F 1.75 Å, order 0.92"], "charges_e": ["Ge +0.41"], "dipole_D": 2.18, "symmetry_number": 3}}, "reaction_enthalpy_at_298_K_kJ_mol": {"ωB97M-V": -3.9, "PW6B95-D3(BJ)": -3.1, "PBE0-D3(BJ)": -0.2, "r²SCAN-D4": 0.9, "CCSD(T)": 4.5, "range": "8.4 kJ/mol, of values near zero", "signs": "differ"}, "of_which_zero_point_kJ_mol": 0.8, "reaction_entropy_at_298_K_J_mol_K": 20.0, "ωB97M-V_reaction_free_energy_at_1_bar_kJ_mol": {"100 °C": -11.4, "200 °C": -13.4, "300 °C": -15.5, "400 °C": -17.6}, "paths": [{"whole_spin": "singlet", "tries": 192, "path": "The lowest found. A lower one may exist.", "stages": [{"saddle_between": "the reactants' complex and the products' complex, by descents in DFT", "imaginary_mode_cm-1": "306i", "enthalpy_over_the_free_reactants_at_298_K_kJ_mol": {"ωB97M-V": 22.4, "PW6B95-D3(BJ)": 20.1, "PBE0-D3(BJ)": 20.5, "r²SCAN-D4": 15.4, "CCSD(T)": 30.0, "range": "14.6 kJ/mol, 67% of their mean size", "signs": "agree"}, "of_which_zero_point_kJ_mol": 5.6, "entropy_at_298_K_J_mol_K": -130.4, "parting": ["Ga–F 1.88 Å, order 0.58", "Ge–H 1.89 Å, order 0.39"], "forming": ["Ga–H 1.65 Å, order 0.55", "Ge–F 2.06 Å, order 0.37"], "other_bonds_between_the_two": ["Ga–Ge 2.90 Å, order 0.18"], "charge_on_the_first_reactants_atoms_e": -0.22, "structure_Å": "Ga 0.00 0.00 0.00; F -0.71 -0.53 -1.66; F 1.71 -0.36 0.08; F -0.54 1.61 0.42; Ge -2.01 -1.91 -0.85; H -2.11 -3.01 0.21; H -0.97 -1.21 0.56; H -3.18 -0.93 -0.76; H -1.77 -2.59 -2.20"}], "lowest_complexes_found": [{"what": "the products' complex", "enthalpy_over_the_free_reactants_at_298_K_kJ_mol": {"ωB97M-V": -80.3, "PW6B95-D3(BJ)": -75.2, "PBE0-D3(BJ)": -69.2, "r²SCAN-D4": -77.1, "range": "11.1 kJ/mol, 15% of their mean size", "signs": "agree"}, "entropy_at_298_K_J_mol_K": -120.8, "parting": ["Ga–F 2.04 Å, order 0.33", "Ge–H 4.46 Å, order 0.00"], "forming": ["Ga–H 1.54 Å, order 0.97", "Ge–F 1.83 Å, order 0.67"], "charge_on_the_first_reactants_atoms_e": -0.27}, {"what": "the reactants' complex", "enthalpy_over_the_free_reactants_at_298_K_kJ_mol": {"ωB97M-V": -31.8, "PW6B95-D3(BJ)": -32.3, "PBE0-D3(BJ)": -33.6, "r²SCAN-D4": -38.5, "range": "6.7 kJ/mol, 20% of their mean size", "signs": "agree"}, "entropy_at_298_K_J_mol_K": -108.2, "parting": ["Ga–F 1.75 Å, order 0.96", "Ge–H 1.59 Å, order 0.73"], "forming": ["Ga–H 1.89 Å, order 0.22", "Ge–F 3.09 Å, order 0.03"], "other_bonds_between_the_two": ["Ga–Ge 3.01 Å, order 0.16"], "charge_on_the_first_reactants_atoms_e": -0.24}]}], "rates": {"°C": [100, 200, 300, 400], "log10_rate_constant_cm3_per_molecule_and_s": {"ωB97M-V": [-16.4, -15.6, -15.0, -14.6], "PW6B95-D3(BJ)": [-16.1, -15.3, -14.8, -14.4], "PBE0-D3(BJ)": [-16.1, -15.4, -14.8, -14.4], "r²SCAN-D4": [-15.4, -14.8, -14.4, -14.1], "CCSD(T)": [-17.4, -16.4, -15.7, -15.2], "range": [2.0, 1.6, 1.3, 1.1]}, "ωB97M-V_log10_chance_per_collision": [-6.9, -6.1, -5.6, -5.2], "ωB97M-V_limited_at_300_°C_by": "a saddle", "ωB97M-V_tunnelling_factor_at_the_highest_saddle": [1.1, 1.0, 1.0, 1.0]}, "run_times": ["search over shapes, conformers and spins, with the learned potential OrbMol-v2, 4 runs (4 to 5 atoms): 10 to 18 s each on 4 vCPUs (AMD EPYC, Intel Xeon).", "ωB97X-D3(BJ) relaxations and vibrations, and single points in four functionals, in PySCF, 4 runs (4 to 5 atoms): 24 to 86 s each on 4 vCPUs (AMD EPYC, Intel Xeon).", "search for a reaction's path, with the learned potential OrbMol-v2, 2 runs (9 atoms): 190 to 265 s each on 16 vCPUs (AMD EPYC).", "ωB97X-D3(BJ) saddle search and vibrations, and single points in four functionals, in PySCF (9 atoms): 707 s on 8 vCPUs (Intel Xeon).", "ωB97X-D3(BJ) relaxation of a complex, its vibrations, and single points in four functionals, in PySCF, 2 runs (9 atoms): 374 to 1,222 s each on 8 vCPUs (AMD EPYC).", "CCSD(T) in a triple-zeta basis, and MP2 in that and a quadruple-zeta one, in PySCF (9 atoms): 764 s on 16 vCPUs (AMD EPYC).", "CCSD(T) in a triple-zeta basis, and MP2 in that and a quadruple-zeta one, in PySCF, 4 runs (4 to 5 atoms): 44 to 91 s each on 4 vCPUs (AMD EPYC, Intel Xeon)."]}